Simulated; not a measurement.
{"capacitor": "A film of polar (Pca2₁) HfO₂ (001), 8 cation planes thick, at the polar bulk's lattice, between Pt(111) electrodes", "model": "It's a periodic stack at 0 K, which starts as one domain with abrupt, coherent interfaces, though the search may move their outermost anions. One slab of the electrode joins the film's top to the next image's bottom, which shorts the capacitor. The cell's area is 26.2 Å², each plane has 2 of the film's cations, and the electrodes are strained onto it. Unless a change is named, the film starts stoichiometric, with each face ending in half of a plane of O, one for each outermost cation. Polarisation is counted from the cubic fluorite's, with every O kept between its two planes of cations.", "method": "Plane-wave PAW DFT in VASP 6.6.1 at 520 eV, with 6 irreducible k-points, Gaussian smearing of 0.15 eV and no spin. For each face the learned potential PET-MAD proposed structures, from a basin-hopping search of the registry and the outermost atoms' places, at one orientation of the electrode. Where it found several low ones, they were ranked by three DFT steps each, in a film of 6 cation planes whose middle was held as in the bulk. The whole stack's atoms and its third cell vector were then relaxed in r²SCAN+rVV10, with PET-MAD proposing the steps. Every other method is a single point on that structure. A barrier is the distance from the Fermi level to the film's band edge, extrapolated to its outermost cations along the straight line of the electrostatic potential at its middle's atoms, whose slope is the field. In a polar (001) fluorite that line is fitted with a tail from each face, which falls to 31% a plane, so its field is the one that the middle would have without the faces' distortions. r²SCAN+rVV10's edges are those of a crystal that repeats the film's middle, on a Γ-centred mesh and without spin–orbit coupling. Each other method's edges are those, moved by its difference from r²SCAN+rVV10 in the bulk. r²SCAN+rVV10, PBEsol, LDA and RPBE, whose gaps are too small, are each self-consistent in the whole stack, as is TASK, whose gap is wider. The values with HSE06's edges keep r²SCAN+rVV10's potential and Fermi level in the stack. Here HSE06 is also self-consistent in the whole stack, electrode included, on a coarser mesh of 2 irreducible k-points. Its difference from r²SCAN+rVV10 on that mesh is added to r²SCAN+rVV10's values on the usual one. A hybrid isn't reliable in metals, so neither HSE06 value is a reference for the other. As a second code, Quantum ESPRESSO 7.5 repeats PBEsol on the same structure and k-points, with PseudoDojo's norm-conserving pseudopotentials at 84 Ry.", "known_errors": "These ideal interfaces miss our marks against measured ones, which are rough, oxidised and full of defects. Our 52 barriers with HSE06's edges are a mean of 0.6 eV (28%) off, counting three that we couldn't calculate as wholly wrong, and their changes between electrodes 0.47 eV (94%), with 71% of signs right. In GaN the Fermi level always came out too near the valence band, by up to 1.2 eV. In our own tests, HSE06 in the whole stack differed from its edges alone by a mean of 0.15 eV, and by up to 0.7 (25%). An electrode twice as thick moved two stacks' barriers by up to 0.07 eV (3%), and Quantum ESPRESSO matched VASP's PBEsol barriers to a mean of 0.01 eV (under 1%). Faces of nearly the same energy can have very different barriers, and the search can miss a lower one. Between HfO₂, Hf₀.₅Zr₀.₅O₂ and ZrO₂ on one electrode, beyond the usual shift between those films, 30% of the barriers differed by over 0.25 eV (14% of their mean), and the worst by 2.5 eV, which can reverse the change on switching. So such a difference may come from the face that was found, and not from the film or electrode.", "numerical_checks": "The relaxation took 11 DFT points, and left a largest force of 0.013 eV/Å. With the faces' tails fitted, r²SCAN+rVV10's voltage across the film, as the top's barrier less the bottom's, is 0.54 V, where a plain line gives 0.25. A single point with spin ended with no moment over 0.05 µB. A finer k-mesh moves PBEsol's barriers by up to 0.009 eV (0.2% of its gap), and the voltage across the film from 0.532 to 0.516 V (by 3%).", "doubts": ["The electrode is strained by up to 6.2%.", "Some of these results are doubtful; see the notes after them."], "the_film's_bulk": {"lattice": "stress-free", "atoms_in_its_cell": 12, "that_cell's_r²SCAN+rVV10_edges_A": [5.221, 5.012, 5.035], "angles_deg": [90.0, 90.0, 90.0], "gaps_eV": {"r²SCAN+rVV10": 4.95, "PBEsol": 4.36, "LDA": 4.28, "RPBE": 4.54, "TASK": 5.82, "HSE06": 6.12}, "the_polar_phase's_r²SCAN+rVV10_polarisation_across_the_film_uC_per_cm2": 54.8, "its_PBEsol_optical_permittivity": 5.0}, "the_electrodes": {"crystal": "fcc Pt", "face": "Pt(111)", "r²SCAN+rVV10_bulk_a_b_c_A": [3.935, 3.935, 3.935], "principal_strains_to_fit_the_film_percent": [4.0, -6.2], "atomic_planes": 5, "atoms_in_its_first_plane": {"Pt": 4}}, "outcome_polarised_upwards": "It stays polar, with 108% of the bulk's polarisation across its middle.", "barriers_at_the_bottom_and_top_eV": {"HSE06's edges on r²SCAN+rVV10's line-up": {"for_electrons": [3.41, 3.95], "for_holes": [2.75, 2.21]}, "r²SCAN+rVV10": {"for_electrons": [2.99, 3.53], "for_holes": [2.0, 1.46]}, "PBEsol": {"for_electrons": [2.62, 3.15], "for_holes": [1.78, 1.25]}, "LDA": {"for_electrons": [2.55, 3.07], "for_holes": [1.77, 1.25]}, "RPBE": {"for_electrons": [2.75, 3.29], "for_holes": [1.83, 1.29]}, "TASK": {"for_electrons": [3.59, 4.16], "for_holes": [2.27, 1.7]}, "HSE06 in the whole stack": {"for_electrons": [3.53, 4.01], "for_holes": [2.63, 2.15]}, "PBEsol in Quantum ESPRESSO": {"for_electrons": [2.66, 3.2], "for_holes": [1.77, 1.23]}}, "upward_field_in_the_film_MV_per_cm": {"r²SCAN+rVV10": 3.1, "PBEsol": 3.0, "LDA": 3.0, "RPBE": 3.1, "TASK": 3.3, "HSE06 in the whole stack": 2.8, "PBEsol in Quantum ESPRESSO": 3.1}, "barriers_on_the_coarser_mesh_eV": {"r²SCAN+rVV10": {"for_electrons": [3.02, 3.54], "for_holes": [1.96, 1.45]}, "HSE06": {"for_electrons": [3.57, 4.02], "for_holes": [2.59, 2.13]}}, "notes_on_the_results": {"doubts": ["In this stack, the bottom electrode's planes 1 and 2, counted from the film, slid over the next by up to 0.8 Å, out of its crystal's stacking.", "In this stack, the top electrode's planes 1 and 2, counted from the film, slid over the next by up to 0.9 Å, out of its crystal's stacking."]}, "run_times": ["search for an interface's structure with the learned potential PET-MAD, 2 runs (44 atoms): 318 to 345 s each on 32 vCPUs (AMD EPYC).", "first relaxation of a capacitor with the learned potential PET-MAD, 4 runs (56 to 68 atoms): 12 to 18 s each on 8 vCPUs (AMD EPYC, Intel Xeon).", "PBEsol single points of a capacitor, and of a crystal that repeats its film's middle, in Quantum ESPRESSO (68 atoms): 1,679 s on 32 vCPUs (AMD EPYC)."]}